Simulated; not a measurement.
{"material": "P-43m Cu₃TaSe₄(110) on I4₁/amd ScVO₄(101)", "family": "junctions of semiconductors and insulators", "design": {"substrate": "ScVO4", "film": "Cu3TaSe4", "fit": 1}, "method": "One abrupt interface between two stoichiometric slabs in vacuum, at 0 K, with the film strained to the substrate. Indices are on the axes of each space group's standard setting. Each crystal was relaxed beforehand in r²SCAN+rVV10 in VASP. The learned potential PET-MAD ranked its faces and endings, and with D3 chose the arrangement, and but for magnetic metals and some other magnets set the film's thinning and inner displacements and each slab's far face, which DFT holds as they are. r²SCAN+rVV10 in our DFT code (PAW, 480 eV, dipole correction) relaxed up to 6 Å on each side of the interface, and the same atoms of each slab alone, for up to three pairs of endings. The values are those of the pair with the highest work of separation less the cost of its two cuts, which is the potential's less what the bare slabs gain in DFT. That pair's bare film is then compared, by its shape, with a table, made once beforehand, of the substrates that this library's calculations relaxed for the same cut of its face. Here the most like of them lies clearly above the lowest in a cell that tiles this one, of those with no more paired anions. So the film is also started from that lowest slab, strained to fit, and relaxed and run in the same way as the search's. It ends 0.12 J/m² lower, so the work of separation, the film's bare levels and the dipole are that film's. The field that carries the film's band edges to the interface in the joined cell is still fitted with the search's own film. Band edges are those of the unstrained bulk crystals in HSE06, plus any spin–orbit shift, lined up by the atoms' potentials in each slab's middle, and followed to the interface along any field there. The spin–orbit shifts of Cu₃TaSe₄ are from r²SCAN in VASP.", "check_against_measurements": {"summary": "The valence offsets were compared with published measurements on 103 pairs, whatever face was measured, and the conduction offsets on 40, many of them derived from measured gaps. They were 0.91 and 0.93 eV off (root mean square). Half of the valence offsets were within 0.38 eV, but 19 missed by over 1 eV, and the worst by 3.9 eV. Sorted afterwards, those with a face that is said to be made neutral by a partly filled plane, or with a warning of a field, did no better than predicting no change, and those with a gap of over 6 eV were about 1.2 eV off. The work and the dipole are unchecked. About a fifth of the library was added after this comparison: most of its magnets, ordered alloys and semimetals, every crystal of over 24 atoms, and those with Pr, Nd or a noble gas.", "properties": {"valence offset": {"bar": "missed, with a mean error in a change of 0.92 eV, against a bar of 0.35 and 1.76 for predicting no change", "least_change_taken_as_resolved": "0.95 eV"}, "conduction offset": {"bar": "missed, with a mean error in a change of 0.70 eV, against a bar of 0.35 and 1.42 for predicting no change", "least_change_taken_as_resolved": "0.95 eV"}}}, "warnings": ["Nothing tests how far the two crystals would react in time, or whether this interface could be grown. Other faces, endings or oxygen contents can give very different values."], "caution": "Some of these results are doubtful; see the notes after them.", "substrate": {"formula": "ScVO4", "space_group": "I4_1/amd", "lattice_lengths_A": [6.775, 6.775, 6.118], "face": "(101)", "cells_in_the_ending": 1, "outer_planes_before_relaxing": "Sc, O₃ at 0.4 Å, VO at 1.1 Å, VO at 2.3 Å", "on_the_relaxed_bare_face": "each element's outermost atom lies at a depth of 0.0 Å for O, 0.2 Å for Sc and 0.8 Å for V", "hse06_gap_eV": 4.14, "r2scan_rvv10_gap_without_spin_orbit_coupling_eV": 2.99, "spin_orbit_coupling_included": false, "bare_ionisation_energy_eV": 7.4, "bare_electron_affinity_eV": 3.26}, "film": {"formula": "Cu3TaSe4", "space_group": "P-43m", "lattice_lengths_A": [5.619, 5.619, 5.619], "face": "(110)", "cells_in_the_ending": 1, "outer_planes_before_relaxing": "CuSe, CuTaSe₂ at 2.0 Å (the cut goes through a plane of Cu₂Se₂, and leaves it partly filled, with CuSe)", "on_the_relaxed_bare_face": "each element's outermost atom lies at a depth of 0.0 Å for Se, 1.9 Å for Ta and 1.9 Å for Cu", "note": "The lattice lengths are the unstrained crystal's, and the bare levels the strained film's.", "hse06_gap_eV": 2.39, "r2scan_rvv10_gap_without_spin_orbit_coupling_eV": 1.74, "spin_orbit_coupling_included": true, "bare_ionisation_energy_eV": 7.1, "bare_electron_affinity_eV": 4.7}, "fit": "2 cells of Cu₃TaSe₄(110) on 3 of ScVO₄(101), with [001] along [1-1-1], in 92.8 Å² and 224 atoms; the film is strained by +4.4% and −0.5% in the plane and −1.3% along its normal", "values": {"valence_offset_eV": 2.75, "conduction_offset_eV": 1.0, "work_of_separation_J_per_m2": 0.45, "shortest_distance_across_A": 1.91, "interface_dipole_eV": null, "alignment": "staggered (type II), with the lower conduction edge in ScVO₄ and the higher valence edge in Cu₃TaSe₄"}, "standard_errors": {}, "definitions": {"valence_offset_eV": "The film's valence edge less the substrate's.", "conduction_offset_eV": "The film's conduction edge less the substrate's.", "work_of_separation_J_per_m2": "The energy to part the interface into two relaxed slabs, with the film still strained.", "shortest_distance_across_A": "The shortest distance between an atom of the substrate and one of the film.", "interface_dipole_eV": "How far joining raises the film's levels against the substrate's, from where a common vacuum level puts them."}, "search": ["the learned potential PET-MAD, with D3's dispersion, relaxed 32 placings, and has a work of separation of 0.63 J/m² for this one, against its own bare slabs", "ScVO₄ ends, before relaxing and in one cell of its face, in Sc, O₃ at 0.4 Å, VO at 1.1 Å, VO at 2.3 Å", "Cu₃TaSe₄ ends, before relaxing and in one cell of its face, in CuSe, CuTaSe₂ at 2.0 Å (the cut goes through a plane of Cu₂Se₂, and leaves it partly filled, with CuSe)"], "other_endings": [], "bonding": "shortest distance across 1.91 Å (Cu–O, the film's atom first); contacts within 1.17 times their covalent radii and 0.7 Å of both atoms' shortest: Cu–O 2.2 per nm² at 1.91–1.95 Å, Se–Sc 1.1 per nm² at 2.81 Å", "structure": {"cell_A": [[5.684, 0.0, 0.0], [-0.746, 16.321, 0.0], [0.0, 0.0, 51.84]], "symbols": "Sc O O O O V V O O O O Sc Sc O O O O V V O O O O Sc Sc O O O O V V O O O O Sc Sc O O O O V V O O O O Sc Sc O O O O V V O O O O Sc Sc O O O O V V O O O O Sc Sc O O O O V V O O O O Sc Sc O O O O V V O O O O Sc Sc O O O O V V O O O O Sc Sc O O O O V V O O O O Sc Sc O O O O V V O O O O Sc Sc O O O O V V O O O O Sc Se Cu Cu Ta Se Se Se Cu Cu Se Cu Ta Se Se Se Cu Cu Se Cu Ta Se Se Se Cu Cu Se Cu Ta Se Se Se Cu Cu Se Cu Ta Se Se Cu Se Se Cu Cu Ta Se Se Se Cu Cu Se Cu Ta Se Se Se Cu Cu Se Cu Ta Se Se Se Cu Cu Se Cu Ta Se Se Se Cu Cu Se Cu Ta Se Se Cu Se", "substrate_atoms": 144, "positions_from_the_learned_potential_A": [[1.3, 0.97, 7.0], [5.57, 2.42, 6.76], [3.92, 4.63, 6.76], [1.24, 5.14, 7.27], [2.87, 2.13, 7.46], [4.25, 3.16, 7.53], [1.34, 5.21, 8.92], [1.1, 0.82, 9.01], [4.39, 3.26, 9.26], [3.98, 0.38, 9.67], [1.52, 3.7, 9.67], [2.61, 1.94, 9.98], [5.36, 3.98, 11.08], [2.27, 0.04, 11.46], [0.7, 2.16, 11.46], [3.55, 2.64, 11.69], [1.18, 5.09, 12.17], [0.9, 0.67, 12.24], [3.74, 2.78, 13.37], [5.11, 3.79, 13.44], [1.09, 0.81, 13.93], [2.37, 3.39, 14.18], [3.93, 1.29, 14.18], [0.9, 4.89, 14.51], [2.1, 1.56, 15.64], [0.62, 3.05, 15.97], [4.75, 5.15, 15.97], [0.26, 0.19, 16.23], [3.57, 2.65, 16.71], [4.94, 3.67, 16.78], [0.45, 0.33, 17.91], [1.82, 1.35, 17.98], [5.09, 3.79, 18.49], [4.76, 0.95, 18.68], [2.29, 4.29, 18.7], [3.31, 2.45, 19.02], [0.43, 4.55, 20.16], [3.05, 0.61, 20.45], [1.47, 2.74, 20.45], [4.25, 3.07, 20.89], [0.27, 0.2, 21.13], [1.67, 1.24, 21.21], [4.48, 3.26, 22.56], [0.16, 4.3, 22.5], [1.78, 1.31, 22.86], [3.2, 4.05, 23.28], [4.8, 1.79, 23.51], [-0.65, 16.32, 23.13], [2.95, 6.41, 7.0], [1.53, 7.86, 6.76], [-0.12, 10.07, 6.76], [2.88, 10.58, 7.27], [4.52, 7.57, 7.46], [0.21, 8.6, 7.53], [2.98, 10.65, 8.92], [2.74, 6.26, 9.01], [0.35, 8.7, 9.26], [-0.06, 5.82, 9.67], [3.16, 9.14, 9.67], [4.25, 7.38, 9.98], [1.33, 9.42, 11.08], [3.92, 5.48, 11.46], [2.35, 7.6, 11.46], [5.2, 8.08, 11.69], [2.82, 10.53, 12.17], [2.55, 6.11, 12.24], [-0.3, 8.22, 13.37], [1.07, 9.23, 13.44], [2.74, 6.25, 13.93], [4.02, 8.83, 14.18], [-0.1, 6.73, 14.18], [2.55, 10.33, 14.51], [3.74, 7.0, 15.64], [2.27, 8.49, 15.97], [0.71, 10.59, 15.97], [1.9, 5.63, 16.23], [5.22, 8.09, 16.71], [0.9, 9.11, 16.78], [2.1, 5.77, 17.91], [3.46, 6.79, 17.98], [1.02, 9.2, 18.51], [0.72, 6.38, 18.72], [3.91, 9.71, 18.71], [4.96, 7.89, 19.1], [2.06, 9.97, 20.08], [4.69, 6.08, 20.51], [3.09, 8.2, 20.52], [0.21, 8.67, 21.06], [1.91, 5.65, 21.17], [3.29, 6.69, 21.29], [0.37, 8.72, 22.77], [1.74, 9.69, 22.99], [3.36, 6.76, 22.94], [4.72, 9.46, 23.68], [0.65, 7.2, 23.45], [1.68, 5.46, 23.23], [4.6, 11.85, 7.0], [3.18, 13.3, 6.76], [1.53, 15.51, 6.76], [4.53, 16.02, 7.27], [0.48, 13.01, 7.46], [1.86, 14.04, 7.53], [4.63, 16.09, 8.92], [4.39, 11.7, 9.01], [2.0, 14.14, 9.26], [1.59, 11.26, 9.67], [4.81, 14.58, 9.67], [0.22, 12.82, 9.98], [2.97, 14.86, 11.08], [-0.12, 10.92, 11.46], [3.99, 13.04, 11.46], [1.16, 13.52, 11.69], [4.47, 15.97, 12.17], [4.19, 11.55, 12.24], [1.35, 13.66, 13.37], [2.72, 14.67, 13.44], [4.38, 11.69, 13.93], [-0.02, 14.27, 14.18], [1.54, 12.17, 14.18], [4.19, 15.77, 14.51], [-0.3, 12.44, 15.64], [3.91, 13.93, 15.97], [2.35, 16.03, 15.97], [3.55, 11.07, 16.23], [1.18, 13.53, 16.71], [2.55, 14.55, 16.78], [3.74, 11.21, 17.91], [5.11, 12.23, 17.98], [2.7, 14.65, 18.49], [2.36, 11.81, 18.71], [-0.13, 15.15, 18.71], [0.91, 13.35, 19.07], [3.7, 15.39, 20.14], [0.66, 11.48, 20.5], [4.72, 13.58, 20.49], [1.85, 14.1, 20.87], [3.53, 10.98, 21.21], [4.93, 12.06, 21.24], [2.04, 14.22, 22.58], [3.42, 15.24, 22.64], [5.07, 12.14, 22.88], [0.72, 14.89, 23.43], [2.42, 12.73, 23.26], [3.3, 10.92, 23.23], [0.7, 11.76, 45.08], [5.15, 9.88, 44.57], [2.05, 11.99, 43.07], [4.89, 12.03, 43.14], [3.48, 9.97, 42.97], [3.45, 13.96, 43.21], [0.42, 16.14, 41.18], [4.75, 14.08, 41.17], [5.06, 10.0, 41.12], [0.59, 12.11, 41.13], [1.85, 16.06, 39.19], [4.68, 16.11, 39.19], [3.33, 14.08, 39.19], [3.59, 9.91, 39.19], [0.61, 12.05, 37.26], [5.0, 9.97, 37.21], [4.82, 14.05, 37.25], [0.42, 16.13, 37.2], [2.03, 11.98, 35.27], [4.87, 12.03, 35.27], [3.52, 10.0, 35.27], [3.4, 13.99, 35.27], [0.42, 16.13, 33.34], [4.82, 14.05, 33.29], [5.01, 9.97, 33.33], [0.61, 12.05, 33.28], [1.85, 16.06, 31.35], [4.68, 16.11, 31.35], [3.33, 14.08, 31.34], [3.59, 9.91, 31.35], [0.64, 12.03, 29.49], [5.05, 9.96, 29.4], [4.82, 14.02, 29.41], [0.41, 16.14, 29.36], [2.15, 11.91, 27.59], [4.99, 11.98, 27.43], [3.61, 9.93, 27.43], [3.53, 13.9, 27.39], [4.98, 10.07, 25.49], [0.83, 11.88, 25.57], [1.08, 3.59, 45.08], [5.53, 1.72, 44.57], [2.43, 3.82, 43.07], [5.26, 3.87, 43.14], [3.85, 1.81, 42.97], [3.83, 5.8, 43.21], [0.79, 7.98, 41.18], [5.12, 5.92, 41.17], [5.43, 1.84, 41.12], [0.96, 3.95, 41.13], [2.22, 7.9, 39.19], [5.06, 7.95, 39.19], [3.7, 5.92, 39.19], [3.96, 1.75, 39.19], [0.98, 3.89, 37.26], [5.38, 1.81, 37.21], [5.19, 5.89, 37.25], [0.79, 7.97, 37.2], [2.41, 3.82, 35.27], [5.24, 3.87, 35.27], [3.89, 1.84, 35.27], [3.78, 5.83, 35.27], [0.79, 7.97, 33.34], [5.19, 5.89, 33.29], [5.38, 1.81, 33.33], [0.98, 3.89, 33.28], [2.22, 7.9, 31.35], [5.06, 7.95, 31.35], [3.7, 5.92, 31.34], [3.96, 1.75, 31.35], [0.96, 3.91, 29.48], [5.38, 1.82, 29.35], [5.17, 5.91, 29.43], [0.8, 7.97, 29.37], [2.45, 3.88, 27.57], [5.27, 3.96, 27.45], [3.9, 1.91, 27.38], [3.81, 5.87, 27.43], [4.96, 2.35, 25.32], [1.09, 3.94, 25.55]], "relaxed_positions_A": [[1.3, 0.97, 7.0], [5.57, 2.42, 6.76], [3.92, 4.63, 6.76], [1.24, 5.14, 7.27], [2.87, 2.13, 7.46], [4.25, 3.16, 7.53], [1.34, 5.21, 8.92], [1.1, 0.82, 9.01], [4.39, 3.26, 9.26], [3.98, 0.38, 9.67], [1.52, 3.7, 9.67], [2.61, 1.94, 9.98], [5.36, 3.98, 11.08], [2.27, 0.04, 11.46], [0.7, 2.16, 11.46], [3.55, 2.64, 11.69], [1.18, 5.09, 12.17], [0.9, 0.67, 12.24], [3.74, 2.78, 13.37], [5.11, 3.79, 13.44], [1.09, 0.81, 13.93], [2.37, 3.39, 14.18], [3.93, 1.29, 14.18], [0.9, 4.89, 14.51], [2.1, 1.56, 15.64], [0.62, 3.05, 15.97], [4.75, 5.15, 15.97], [0.26, 0.19, 16.23], [3.57, 2.65, 16.71], [4.94, 3.67, 16.78], [0.45, 0.33, 17.91], [1.82, 1.35, 17.98], [5.1, 3.8, 18.48], [4.76, 0.96, 18.68], [2.29, 4.28, 18.69], [3.3, 2.45, 19.04], [0.42, 4.55, 20.17], [3.04, 0.61, 20.44], [1.48, 2.75, 20.46], [4.28, 3.07, 20.85], [0.26, 0.21, 21.14], [1.67, 1.24, 21.22], [4.49, 3.27, 22.53], [0.17, 4.32, 22.46], [1.78, 1.31, 22.87], [3.19, 4.05, 23.22], [4.81, 1.81, 23.49], [-0.66, 16.32, 23.16], [2.95, 6.41, 7.0], [1.53, 7.86, 6.76], [-0.12, 10.07, 6.76], [2.88, 10.58, 7.27], [4.52, 7.57, 7.46], [0.21, 8.6, 7.53], [2.98, 10.65, 8.92], [2.74, 6.26, 9.01], [0.35, 8.7, 9.26], [-0.06, 5.82, 9.67], [3.16, 9.14, 9.67], [4.25, 7.38, 9.98], [1.33, 9.42, 11.08], [3.92, 5.48, 11.46], [2.35, 7.6, 11.46], [5.2, 8.08, 11.69], [2.82, 10.53, 12.17], [2.55, 6.11, 12.24], [-0.3, 8.22, 13.37], [1.07, 9.23, 13.44], [2.74, 6.25, 13.93], [4.02, 8.83, 14.18], [-0.1, 6.73, 14.18], [2.55, 10.33, 14.51], [3.74, 7.0, 15.64], [2.27, 8.49, 15.97], [0.71, 10.59, 15.97], [1.9, 5.63, 16.23], [5.22, 8.09, 16.71], [0.9, 9.11, 16.78], [2.1, 5.77, 17.91], [3.46, 6.79, 17.98], [1.05, 9.21, 18.49], [0.72, 6.39, 18.71], [3.93, 9.72, 18.7], [4.95, 7.89, 19.11], [2.04, 9.96, 20.14], [4.69, 6.08, 20.5], [3.09, 8.19, 20.51], [0.2, 8.68, 20.97], [1.92, 5.65, 21.15], [3.29, 6.68, 21.29], [0.38, 8.74, 22.69], [1.77, 9.71, 22.82], [3.36, 6.77, 22.94], [4.77, 9.48, 23.61], [0.66, 7.23, 23.36], [1.68, 5.47, 23.25], [4.6, 11.85, 7.0], [3.18, 13.3, 6.76], [1.53, 15.51, 6.76], [4.53, 16.02, 7.27], [0.48, 13.01, 7.46], [1.86, 14.04, 7.53], [4.63, 16.09, 8.92], [4.39, 11.7, 9.01], [2.0, 14.14, 9.26], [1.59, 11.26, 9.67], [4.81, 14.58, 9.67], [0.22, 12.82, 9.98], [2.97, 14.86, 11.08], [-0.12, 10.92, 11.46], [3.99, 13.04, 11.46], [1.16, 13.52, 11.69], [4.47, 15.97, 12.17], [4.19, 11.55, 12.24], [1.35, 13.66, 13.37], [2.72, 14.67, 13.44], [4.38, 11.69, 13.93], [-0.02, 14.27, 14.18], [1.54, 12.17, 14.18], [4.19, 15.77, 14.51], [-0.3, 12.44, 15.64], [3.91, 13.93, 15.97], [2.35, 16.03, 15.97], [3.55, 11.07, 16.23], [1.18, 13.53, 16.71], [2.55, 14.55, 16.78], [3.74, 11.21, 17.91], [5.11, 12.23, 17.98], [2.71, 14.67, 18.47], [2.37, 11.83, 18.71], [-0.12, 15.16, 18.7], [0.91, 13.34, 19.07], [3.69, 15.39, 20.16], [0.66, 11.49, 20.49], [4.72, 13.59, 20.47], [1.85, 14.11, 20.83], [3.54, 10.99, 21.2], [4.92, 12.07, 21.24], [2.05, 14.23, 22.54], [3.43, 15.26, 22.57], [5.06, 12.17, 22.87], [0.72, 14.89, 23.37], [2.42, 12.74, 23.22], [3.31, 10.94, 23.25], [0.74, 11.75, 45.06], [5.19, 9.87, 44.55], [2.09, 11.98, 43.04], [4.92, 12.03, 43.12], [3.51, 9.96, 42.94], [3.49, 13.96, 43.18], [0.45, 16.14, 41.15], [4.78, 14.08, 41.14], [5.09, 10.0, 41.09], [0.62, 12.11, 41.1], [1.88, 16.06, 39.16], [4.72, 16.11, 39.16], [3.36, 14.08, 39.16], [3.62, 9.9, 39.16], [0.64, 12.05, 37.23], [5.04, 9.96, 37.18], [4.85, 14.04, 37.22], [0.46, 16.13, 37.17], [2.07, 11.98, 35.24], [4.91, 12.03, 35.24], [3.55, 10.0, 35.24], [3.44, 13.98, 35.24], [0.45, 16.13, 33.31], [4.85, 14.04, 33.26], [5.04, 9.96, 33.3], [0.64, 12.05, 33.25], [1.88, 16.06, 31.32], [4.72, 16.11, 31.32], [3.36, 14.08, 31.32], [3.62, 9.9, 31.32], [0.66, 12.04, 29.45], [5.07, 9.96, 29.36], [4.84, 14.03, 29.36], [0.44, 16.13, 29.32], [2.16, 11.94, 27.52], [5.0, 11.97, 27.41], [3.6, 9.92, 27.39], [3.56, 13.91, 27.32], [4.97, 10.06, 25.46], [0.8, 11.87, 25.52], [1.11, 3.59, 45.06], [5.56, 1.71, 44.55], [2.46, 3.82, 43.04], [5.3, 3.87, 43.12], [3.89, 1.8, 42.94], [3.86, 5.8, 43.18], [0.82, 7.98, 41.15], [5.16, 5.92, 41.14], [5.47, 1.84, 41.09], [0.99, 3.95, 41.1], [2.25, 7.9, 39.16], [5.09, 7.95, 39.16], [3.74, 5.92, 39.16], [4.0, 1.74, 39.16], [1.01, 3.89, 37.23], [5.41, 1.8, 37.18], [5.23, 5.88, 37.22], [0.83, 7.97, 37.17], [2.44, 3.82, 35.24], [5.28, 3.87, 35.24], [3.92, 1.84, 35.24], [3.81, 5.82, 35.24], [0.83, 7.97, 33.31], [5.22, 5.88, 33.26], [5.41, 1.8, 33.3], [1.01, 3.89, 33.25], [2.25, 7.9, 31.32], [5.09, 7.95, 31.32], [3.74, 5.92, 31.32], [4.0, 1.74, 31.32], [0.99, 3.91, 29.46], [5.41, 1.81, 29.33], [5.22, 5.91, 29.4], [0.84, 7.97, 29.34], [2.46, 3.9, 27.53], [5.29, 3.94, 27.45], [3.9, 1.89, 27.36], [3.86, 5.87, 27.41], [4.96, 2.35, 25.32], [1.09, 3.93, 25.52]], "largest_force_eV_per_A": 0.075}, "notes_on_the_results": {"warnings": ["Cu₃TaSe₄'s bare levels, and so the dipole, are those of its partly filled plane, and may be far from a real surface's. So may the line-up, where the crystals hardly bond.", "Alone, the slab of Cu₃TaSe₄ has rearranged, moving an atom of Cu by 3.8 Å. Its bare levels are that slab's, and the work is measured against it.", "The joined cell is the search's own, and wasn't started again from the lower bare film, so it may not be the lowest. A lower one would have a higher work, and could have another line-up and dipole.", "The comparison with measurements had each search's own bare slabs and joined cell, so it doesn't test a work that is found this way."], "why_null": "Values of interface_dipole_eV that aren't known to be sound are left out."}, "run_times": ["structure search with the learned potential PET-MAD and D3 (224 atoms): 386 s on 16 vCPUs (Intel Xeon).", "r²SCAN+rVV10 potentials and edges of a bulk crystal in our DFT code, 2 runs (8 to 12 atoms): 5 to 7 s each on 16 vCPUs (AMD EPYC).", "HSE06 band edges of a bulk crystal in our DFT code, 2 runs (8 to 12 atoms): 10 to 12 s each on 16 vCPUs (AMD EPYC).", "r²SCAN+rVV10 relaxation of a slab in our DFT code, 3 runs (80 to 224 atoms): 138 to 2,641 s each on 16 vCPUs (AMD EPYC, Intel Xeon).", "r²SCAN+rVV10 single point of a slab in our DFT code, 3 runs (80 to 224 atoms): 80 to 943 s each on 16 vCPUs (AMD EPYC, Intel Xeon).", "r²SCAN+rVV10 relaxation of the film that starts from the table's slab in our DFT code (80 atoms): 302 s on 16 vCPUs (Intel Xeon).", "r²SCAN+rVV10 single point of the film that starts from the table's slab in our DFT code (80 atoms): 152 s on 16 vCPUs (Intel Xeon).", "HSE06 band edges of ScVO₄, at listed points and over the zone, in our DFT code (12 atoms): 17 s on 16 vCPUs (AMD EPYC).", "HSE06 band edges of Cu₃TaSe₄, at listed points and over the zone, in our DFT code (8 atoms): 18 s on 16 vCPUs (AMD EPYC)."]}